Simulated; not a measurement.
{"formula": "Ti4Pt2O", "space_group": "Fd-3m", "property": "plasma frequency and Fermi velocity", "method": {"name": "r²SCAN", "program": "The DFT code and BoltzTraP2 26.3.1", "known_error": "In our tests on 28 metals, its plasma frequencies missed the measured ones by 13% in the median and were mostly too high, most of all in the magnets Fe and FeSn, at 1.7 and 2.6 times the measured."}, "notes": ["BoltzTraP2 interpolated the bands from 145 irreducible k-points. The sums over the Fermi surface are at 300 K, without spin–orbit coupling. The plasma frequency is Drude's, unscreened. All electrons are taken to have one mean free path λ, which isn't calculated. Correlations that make electrons heavier are left out.", "These are the figures of the magnetic order that is given, and can change much with that order."], "caution": "The crystal's structure or ground state is in some doubt; see the notes after the results.", "values": {"plasma_frequency_eV": 1.4, "rms_fermi_velocity_1e5_m_per_s": 1.21, "resistivity_times_mean_free_path_1e-16_ohm_m2": 33.5, "spin_polarisation_of_current_percent": 57}, "structure": {"origin_choice": 2, "cell": {"a": 11.692}, "sites": [["Ti", "16c", 0, 0, 0], ["Ti", "48f", 0.4426, 0.125, 0.125], ["Pt", "32e", 0.2169, 0.2169, 0.2169], ["O", "16d", 0.5, 0.5, 0.5]], "relaxed_in": "r²SCAN", "starting_structure": "a guess, made by putting other elements into another crystal's structure, and relaxing or resizing it with learned potentials"}, "ground_state": {"method": "r²SCAN", "program": "dft", "energy_above_hull_meV_per_atom": 0, "magnetic_order": "ferromagnetic", "kind_of_order_is_decided_in_this_method": false}, "notes_on_the_results": {"notes": ["The mean plasma frequency is 1.24 eV for the majority spin and 0.65 eV for the minority spin, which add in squares. In these sums the two spins have 0.68 and 0.05 states per eV and atom, with root-mean-square velocities of 1.11 and 2.10 × 10⁵ m/s. With one relaxation time, the current's spin polarisation is 57%, in favour of the majority spin.", "The remaining notes are on the crystal's structure and ground state.", "The magnetic order is undecided, since the lowest states are too close to rank with confidence. DFT often gives a metal weak moments that the real one lacks, so this one's may not be real."]}, "run_times": {"this_property": ["r²SCAN single point with band energies, 7 runs (28 atoms, 6×6×6 k-mesh, spin-polarised): from 42 s (bands at 16 k-points) to 3.8 min (bands at 320 k-points) on 16 vCPUs (Intel Xeon), summing to 15 min.", "BoltzTraP2, band interpolation and Boltzmann transport, 4 runs (28 atoms): from 7 s (36 bands, 16 irreducible k-points) to 11 s (37 bands, 145 irreducible k-points) on 4 vCPUs (AMD EPYC), summing to 38 s.", "Together these used 4.0 vCPU-hours."]}}